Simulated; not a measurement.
{"property": "how strain changes a hop's barrier", "host": "C54 TiSi2", "formula": "TiSi2", "defect": "Zr on a site of Ti paired with a vacancy of Ti", "symbol": "Zr_Ti–v_Ti", "method": "Plane-wave PAW DFT, in a supercell of 96 sites with 4×4×4 k-points, Methfessel–Paxton smearing of 0.2 eV and the defect's own symmetry, at 0 K and without vibrations, dispersion or spin–orbit coupling. The starts are the lowest form and the highest saddle of the lowest path for long-range travel that a search with elastic bands had found in r²SCAN, without strain and with an older build. That path keeps the vacancy within 4.9 Å of the guest. PBEsol relaxed the atoms to 0.005 eV/Å without strain, and to 0.01 at each strain of the series. The saddle, to twice those forces, came from a minimum-mode search on 2×2×2 k-points that tested its curvature and order once but not its ends, and was mostly followed by relaxations across that mode and our own Newton steps along it. r²SCAN and RPBE each moved the atoms again, without strain. Each method has its own lattice and elastic constants, and its cutoff's middle is 390 eV in PBEsol, 450 eV in r²SCAN and 390 eV in RPBE. Each relaxed cell was searched for lower electronic states of that symmetry. A strained one starts from the unstrained structure and magnetic order, so another form may come lower under strain. Dipoles come from the stress less the perfect supercell's, averaged over the defect's own symmetry.", "no_result": "In this supercell PBEsol's search didn't end on that hop's saddle, above its lowest form.", "run_times": ["PBEsol relaxation and search for lower states of the perfect supercell, in the DFT code (96 atoms): 91 s on 32 vCPUs (AMD EPYC).", "PBEsol relaxation and search for lower states, in the DFT code (95 atoms): 234 s on 32 vCPUs (Intel Xeon).", "PBEsol relaxations and searches for lower states under strain of the perfect supercell, in the DFT code, 3 runs (96 atoms): 197 to 378 s each on 32 vCPUs (AMD EPYC).", "PBEsol relaxations and searches for lower states under strain, in the DFT code, 3 runs (95 atoms): 322 to 863 s each on 32 vCPUs (AMD EPYC, Intel Xeon).", "PBEsol saddle search, in the DFT code (95 atoms): 209 s on 32 vCPUs (Intel Xeon).", "PBEsol saddle search and search for lower states, in the DFT code (95 atoms): 599 s on 32 vCPUs (Intel Xeon).", "PBEsol saddle searches and searches for lower states under strain, in the DFT code, 3 runs (95 atoms): 510 to 2,961 s each on 32 vCPUs (AMD EPYC, Intel Xeon).", "r²SCAN relaxation and search for lower states of the perfect supercell, in the DFT code (96 atoms): 160 s on 32 vCPUs (AMD EPYC).", "r²SCAN relaxation and search for lower states, in the DFT code (95 atoms): 625 s on 32 vCPUs (AMD EPYC).", "r²SCAN saddle search and search for lower states, in the DFT code (95 atoms): 531 s on 32 vCPUs (Intel Xeon).", "RPBE relaxation and search for lower states of the perfect supercell, in the DFT code (96 atoms): 89 s on 32 vCPUs (AMD EPYC).", "RPBE relaxation and search for lower states, in the DFT code (95 atoms): 275 s on 32 vCPUs (AMD EPYC).", "RPBE saddle search and search for lower states, in the DFT code (95 atoms): 295 s on 32 vCPUs (Intel Xeon)."]}